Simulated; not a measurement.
{"title": "Au dissolved in Ta₄N₅", "series": ["Au in conducting nitrides, between the sites", "Au in conducting nitrides, on a metal's site", "Au in conducting nitrides, on a non-metal's site", "Guests in Ta₄N₅, between the sites", "Guests in Ta₄N₅, on the N site", "Guests in Ta₄N₅, on the Ta site"], "method": "Plane-wave PAW DFT in our DFT code, in a neutral periodic cell of the ideal crystal, of fixed size, at 0 K, with no zero-point energy or spin–orbit coupling. The learned potential PET-MAD-S 1.6 proposed starting structures, and gives none of the values. r²SCAN relaxed them with quicker settings: a 2×2×2 k-mesh, a smearing of 0.2 eV, coarser grids, larger cores for a host's late metals, and plane waves that fade out around 390 eV. r²SCAN's energies are single points at those structures, on a 5×5×5 mesh (interpolated from a coarser one) with that cutoff at 510 eV and a search for lower electronic and magnetic states, and are extrapolated from a smearing of 0.1 eV to none. PBEsol, RPBE and optB86b-vdW gave single points on the coarse mesh, with spin only where r²SCAN has moments and with those structures stretched to each one's own lattice, and take r²SCAN's correction for the mesh. Tantalum has 13 valence electrons.", "definitions": "A solution energy is that of putting one guest atom in the crystal, and is positive where that costs energy. The guest comes from face-centred cubic Au. A removed host atom goes to a reservoir at either of two limits. Each is where the host meets that pure element (body-centred cubic Ta; N₂ gas) or, if that comes first, where the other element's vacancies cost nothing. Each method has its own limits, which are named as in r²SCAN. These are outer bounds, which ignore antisites, the host's other compounds and any that the guest would form. A relaxation volume is by how much the defect would swell the crystal at a fixed shape (which the bulk modulus also assumes), from the cell's pressure. The strain energy is roughly what that swelling would take off the solution energy, and hasn't been taken off. A route's highest saddle includes the making of any vacancy, and so is its activation energy in equilibrium, along its easiest direction. Routes and sites that aren't listed aren't compared, and may be lower.", "known_errors": "These solution energies haven't been checked against measurements. Interstitials' barriers in compounds haven't been checked against measurements. In tests, a final mesh 1.6 times as dense moved 9 solution energies by 0.03 eV on average (0.9% of their size, and 0.06 eV at most). Cells of twice the size moved 15 solution energies by 0.05 eV on average (1.4% of their size, and 0.19 eV at most). VASP in our DFT code's place moved 9 solution energies by 0.01 eV on average (0.3% of their size, and 0.03 eV at most).", "doubts": ["Some of these results are doubtful; see the notes after them."], "host": {"name": "Ta₄N₅", "structure": "rock salt with ordered vacancies on a fifth of the metal sites", "space_group": "I4/m (87)", "r²SCAN lattice constants, Å": [6.864, 6.864, 4.267], "r²SCAN bulk modulus, GPa": 311, "supercell": "135 sites, at least 12.6 Å from their images", "formation energy, eV per atom": {"r²SCAN": -1.26, "PBEsol": -1.26, "RPBE": -0.89, "optB86b-vdW": -1.26}, "r²SCAN mean Bader charges, e": {"Ta": 2.19, "N": -1.75}, "r²SCAN chemical potentials, in eV from the pure elements'": {"Ta-rich": {"Ta": 0.0, "N": -2.27}, "N-rich (where Ta vacancies cost nothing)": {"Ta": -1.96, "N": -0.7}}}, "sites": {"on the Ta site": {"solution energy, eV": {"against pure Ta": {"r²SCAN": 6.16, "PBEsol": 6.76, "RPBE": 5.93, "optB86b-vdW": 6.49}, "Ta-rich": {"r²SCAN": 6.16, "PBEsol": 6.76, "RPBE": 5.93, "optB86b-vdW": 6.49}, "N-rich (where Ta vacancies cost nothing)": {"r²SCAN": 4.2, "PBEsol": 3.92, "RPBE": 4.17, "optB86b-vdW": 3.94}}, "agreement": "r²SCAN, PBEsol, RPBE and optB86b-vdW put its value against pure Ta from 5.93 to 6.76 eV, a spread of 13% of r²SCAN's value.", "in r²SCAN": {"guest's nearest atoms' distances, Å": {"N": [1.94, 1.95]}, "guest's Bader charge, e": 0.24, "guest's Bader volume, Å³": 17.1, "guest's moment, μB": 0.0, "relaxation volume, Å³": 10.7, "those distances in the perfect crystal, Å": {"N": [2.07, 2.14, 2.14, 2.17, 2.2, 2.21]}, "guest's distance from the site, Å": 1.38, "largest move of a host atom, Å": 0.46, "strain energy of the fixed cell, eV": 0.07, "atoms around the guest (x y z from it, Å)": "N 0.46 1.36 1.31; N -0.35 -1.31 -1.39; Ta 2.43 0.24 1.05; N -2.46 -0.19 1.01; Ta -1.63 1.84 1.10; Ta -2.47 -0.51 -1.11; N -1.82 1.73 -1.14; N 1.83 -1.81 1.00; Ta 1.93 -1.73 -1.07; N 2.57 0.40 -1.18; N -0.30 -1.13 3.17; N -0.95 -3.09 0.98; N 0.36 1.04 -3.27"}}, "on the N site": {"solution energy, eV": {"against pure N": {"r²SCAN": 5.35, "PBEsol": 5.1, "RPBE": 4.66, "optB86b-vdW": 5.15}, "Ta-rich": {"r²SCAN": 3.08, "PBEsol": 2.84, "RPBE": 3.05, "optB86b-vdW": 2.88}, "N-rich (where Ta vacancies cost nothing)": {"r²SCAN": 4.64, "PBEsol": 5.1, "RPBE": 4.47, "optB86b-vdW": 4.92}}, "agreement": "r²SCAN, PBEsol, RPBE and optB86b-vdW put its value against pure N from 4.66 to 5.35 eV, a spread of 13% of r²SCAN's value.", "in r²SCAN": {"guest's nearest atoms' distances, Å": {"N": [2.44, 2.44, 2.49, 2.49, 3.1], "Ta": [2.61, 2.61, 2.66, 2.68, 3.11, 3.11]}, "guest's Bader charge, e": -0.54, "guest's Bader volume, Å³": 17.7, "guest's moment, μB": 0.0, "relaxation volume, Å³": 9.4, "those distances in the perfect crystal, Å": {"Ta": [2.14, 2.14, 2.17, 2.2, 2.21]}, "guest's distance from the site, Å": 1.28, "largest move of a host atom, Å": 0.19, "strain energy of the fixed cell, eV": 0.06, "atoms around the guest (x y z from it, Å)": "N 0.90 -0.23 -2.25; N 0.90 -0.23 2.25; N 1.58 1.91 0.00; N 0.24 -2.47 0.00; Ta -1.14 0.53 2.29; Ta -1.14 0.53 -2.29; Ta -0.60 2.60 0.00; Ta -1.93 -1.87 0.00; N 2.97 -0.87 0.00; Ta 0.17 -2.17 2.22; Ta 0.17 -2.17 -2.22; N -1.91 -1.57 -2.10; N -1.91 -1.57 2.10; Ta 1.66 1.70 -2.23; Ta 1.66 1.70 2.23; N -0.41 2.54 -2.12; N -0.41 2.54 2.12; Ta -3.22 1.20 0.00", "each Wyckoff site's energy over the lowest, with the quicker settings, eV": [["2b", 0.19], ["8h", 0.0]]}}, "added, as an interstitial": {"solution energy, eV": {"r²SCAN": 6.15, "PBEsol": 5.88, "RPBE": 6.09, "optB86b-vdW": 5.85}, "agreement": "r²SCAN, PBEsol, RPBE and optB86b-vdW put it from 5.85 to 6.15 eV, a spread of 5% of r²SCAN's value.", "in r²SCAN": {"form": "The guest lies off the sites, 1.72 Å from the nearest.", "guest's nearest atoms' distances, Å": {"N": [2.09, 2.38, 2.38, 2.39, 2.39, 2.58]}, "guest's Bader charge, e": 0.23, "guest's Bader volume, Å³": 14.9, "guest's moment, μB": 0.0, "relaxation volume, Å³": 12.1, "atoms around the guest (x y z from it, Å)": "N 0.00 0.00 2.09; N -0.69 -2.24 -0.45; N -2.24 0.69 -0.45; N 2.24 -0.69 -0.45; N 0.69 2.24 -0.45; N 0.00 0.01 -2.58; Ta -1.98 0.76 1.84; Ta -0.76 -1.98 1.84; Ta 1.98 -0.75 1.84; Ta 0.76 1.98 1.84; Ta -2.80 -1.54 -0.43; Ta 1.55 -2.80 -0.43; Ta -1.54 2.81 -0.43; Ta 2.81 1.55 -0.43; Ta -0.73 -1.95 -2.62; Ta 1.96 -0.73 -2.62; Ta -1.96 0.74 -2.63; Ta 0.74 1.96 -2.62", "strain energy of the fixed cell, eV": 0.09}}}, "compared": {"Ta-rich": {"lowest of these sites": {"r²SCAN": "N site", "PBEsol": "N site", "RPBE": "N site", "optB86b-vdW": "N site"}, "each route's highest saddle over the guest on its lowest site, eV": {"as an interstitial": {"r²SCAN": 7.17, "PBEsol": 7.31, "RPBE": 6.73, "optB86b-vdW": 7.14}}}, "N-rich (where Ta vacancies cost nothing)": {"lowest of these sites": {"r²SCAN": "Ta site", "PBEsol": "Ta site", "RPBE": "Ta site", "optB86b-vdW": "Ta site"}, "each route's highest saddle over the guest on its lowest site, eV": {"as an interstitial": {"r²SCAN": 6.04, "PBEsol": 6.22, "RPBE": 5.62, "optB86b-vdW": 6.08}}}}, "notes_on_the_results": {"doubts": ["With the quicker settings r²SCAN also found a structure 0.18 eV under the lowest interstitial, in which the defect has come apart or disordered the host. It isn't counted.", "The route as an interstitial has doubts, which its own record lists."]}, "run_times": ["r²SCAN relaxation of the perfect supercell, in our DFT code (135 atoms): 188 s on 16 vCPUs (AMD EPYC).", "r²SCAN single points at the full cutoff, on the fine mesh with a search for lower electronic states, and on the coarse mesh, in our DFT code, 9 runs (135 to 136 atoms): 597 to 4,774 s each on 16 vCPUs (AMD EPYC, AMD EPYC 9755, Intel Xeon, Intel Xeon 6975P-C).", "single points in PBEsol, RPBE, optB86b-vdW, in our DFT code, 4 runs (135 to 136 atoms): 155 to 4,719 s each on 8 vCPUs (AMD EPYC, AMD EPYC 9755).", "relaxations of a reference crystal or molecule in each functional, in our DFT code, 8 runs (1 to 9 atoms): 5 to 170 s each on 8 vCPUs (AMD EPYC, Intel Xeon).", "a search for single sites' forms with the learned potential PET-MAD-S 1.6, which only proposes structures, 2 runs (135 atoms): 157 to 171 s each on 4 vCPUs (AMD EPYC).", "r²SCAN relaxations of one site, in our DFT code, 2 runs (135 atoms): 324 to 919 s each on 8 vCPUs (AMD EPYC, Intel Xeon).", "a search for forms and paths with the learned potential PET-MAD-S 1.6, which only proposes structures, 2 runs (136 atoms): 1,557 to 2,596 s each on 8 vCPUs (AMD EPYC, Intel Xeon).", "a stretch of the search for the lowest path, which is many r²SCAN relaxations and elastic bands, in our DFT code, 12 runs (136 atoms): 867 to 4,325 s each on 16 vCPUs (AMD EPYC, AMD EPYC 9755, Intel Xeon).", "a search for forms and paths with the learned potential PET-OMat-S 1.0, which only proposes structures (136 atoms): 4,606 s on 8 vCPUs (AMD EPYC)."]}